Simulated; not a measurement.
{"formula": "Ti5ZnBi2", "space_group": "I4/mcm", "property": "Bader charges", "method": {"name": "r²SCAN, with Bader's analysis of the density", "program": "our DFT code", "known_error": "In our tests on over 100 crystals, our DFT code's and VASP's mean charges of an element differed by 0.01 e in the median, and by about 0.3 e at most, in perchlorates, where our DFT code's match a calculation with all the electrons."}, "notes": ["Sites are numbered by element in the order of the structure's list, and are given only where an element's atoms differ by 0.05 e or more.", "A Bader charge is not an oxidation state: in a salt it's usually smaller, and in an alloy it also counts how the atoms share the space.", "Our own script averages the atoms' charges, and gives any maximum of the density on a bond between two like atoms of a non-metal or metalloid to those atoms.", "Electrons between the atoms, as in an electride, count as an atom's unless the density has a maximum there.", "The values leave out spin–orbit coupling."], "caution": "The crystal's structure or ground state is in some doubt; see the notes after the results.", "values": {"mean_charges_e": {"Ti": 0.92, "Zn": -1.37, "Bi": -1.61}, "charges_of_unlike_sites_e": {"Ti1": 0.74, "Ti2": 0.96}, "mean_basin_volumes_Å3": {"Ti": 13.6, "Zn": 20.2, "Bi": 30.3}}, "structure": {"cell": {"a": 10.652, "c": 5.24}, "sites": [["Ti", "4b", 0, 0.5, 0.25], ["Ti", "16k", 0.0734, 0.2127, 0], ["Zn", "4a", 0, 0, 0.25], ["Bi", "8h", 0.1643, 0.6643, 0]], "relaxed_in": "r²SCAN", "starting_structure": "a guess, made by putting other elements into another crystal's structure, and relaxing or resizing it with learned potentials"}, "ground_state": {"method": "r²SCAN", "program": "our DFT code", "energy_above_hull_meV_per_atom": 12, "magnetic_order": "antiferromagnetic"}, "notes_on_the_results": {"notes": ["The remaining notes are on the crystal's structure and ground state.", "Only some starts reach its moments, and DFT often gives such a metal moments that the real one lacks, so this one's may not be real."]}, "run_times": {"this_property": ["Our DFT code, r²SCAN single point with Bader charges (32 atoms, 160 k-points, spin-polarised): 99 s on 16 vCPUs (AMD EPYC)."]}}